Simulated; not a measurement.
{"formula": "Ra2AgO3", "space_group": "Immm", "property": "Bader charges", "method": {"name": "r²SCAN, with Bader's analysis of the density", "program": "our DFT code", "known_error": "In our tests on over 100 crystals, our DFT code's and VASP's mean charges of an element differed by 0.01 e in the median, and by about 0.3 e at most, in perchlorates, where our DFT code's match a calculation with all the electrons."}, "notes": ["Sites are numbered by element in the order of the structure's list, and are given only where an element's atoms differ by 0.05 e or more.", "A Bader charge is not an oxidation state: in a salt it's usually smaller, and in an alloy it also counts how the atoms share the space.", "Our own script averages the atoms' charges, and gives any maximum of the density on a bond between two like atoms of a non-metal or metalloid to those atoms.", "Electrons between the atoms, as in an electride, count as an atom's unless the density has a maximum there.", "The values leave out spin–orbit coupling.", "The remaining notes are on the crystal's structure and ground state.", "Nearly all the compounds of Ra from which the hull is built are copies of like elements' compounds, so a missing competing phase is likelier than usual."], "caution": "The crystal's structure or ground state is in some doubt; see the notes after the results.", "values": {"mean_charges_e": {"Ag": 0.71, "Ra": 1.56, "O": -1.28}, "charges_of_unlike_sites_e": {"O1": -1.2, "O2": -1.32}, "mean_basin_volumes_Å3": {"Ag": 18.4, "Ra": 27.3, "O": 14.9}}, "structure": {"cell": {"a": 3.89, "b": 4.378, "c": 13.817}, "sites": [["Ag", "2a", 0, 0, 0], ["Ra", "4i", 0, 0, 0.3536], ["O", "2d", 0.5, 0, 0.5], ["O", "4i", 0, 0, 0.1544]], "relaxed_in": "r²SCAN", "starting_structure": "a guess, made by putting other elements into another crystal's structure, with its cell estimated from like compounds, by learned potentials and a fit to DFT's volumes"}, "ground_state": {"method": "r²SCAN", "program": "our DFT code", "energy_above_hull_meV_per_atom": 0, "magnetic_order": "none"}, "notes_on_the_results": {"notes": ["The remaining notes are on the crystal's structure and ground state.", "By the formula's charges, there are holes on its Ag or its anions, which r²SCAN may spread too far. So the real crystal may have moments or a gap, as most other salts with such holes do in our calculations."]}, "run_times": {"this_property": ["Our DFT code, r²SCAN single point with Bader charges (6 atoms, 784 k-points): 41 s on 4 vCPUs (Intel Xeon)."]}}